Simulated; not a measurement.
{"property": "how strain changes a point defect's energies", "host": "α-quartz", "formula": "SiO2", "defect": "N on a site of O paired with an interstitial Li", "symbol": "N_O–Li_i", "method": "Plane-wave PAW DFT, in a supercell of 144 sites with one k-point away from Γ, Gaussian smearing of 0.01 eV and no symmetry, at 0 K and without vibrations, dispersion or spin–orbit coupling. Each charge starts from its own lowest site, structure and spin, which a search of many sites, rebonded shapes and random moves had found in r²SCAN and HSE06, without strain and with an older build. HSE06 relaxed the atoms to 0.005 eV/Å without strain, and to 0.01 at each strain of the series. DD-r²SCAN and r²SCAN each moved the atoms again, without strain. Each method has its own lattice and elastic constants, and its cutoff's middle is 510 eV in HSE06, 570 eV in DD-r²SCAN and 570 eV in r²SCAN. DD-r²SCAN is a dielectric-dependent global hybrid on r²SCAN, whose 41.7% of exact exchange is the inverse of r²SCAN's optical permittivity. G₀W₀ gives only the slope of the host's gap, on r²SCAN's orbitals and lattice and among 4×4×2 k-points, and warned that its gap or screening isn't converged. Each relaxed cell was searched for lower electronic states, with an open shell's net spin held. A strained one starts from the unstrained structure and magnetic order, so another form may come lower under strain. Dipoles come from the stress less the perfect supercell's, averaged over the defect's own symmetry. Charged formation energies have Kumagai and Oba's correction, with r²SCAN's static permittivity and its slope in the strain. Their dipoles take the band edge's own slope, in place of the program's estimated offset.", "known_error": "Against measurements, and as a share of their mean size, HSE06 missed the volumes of 12 dopants in Si, Ge, GaAs and diamond by 20% on average, the pressure shifts of 16 levels in Si, Ge, GaAs and InP by 19%, and the traceless dipoles of 6 defects in Si and diamond by 26%, with every clear sign right. Most of those levels' shifts are largely the band's own. No other host was checked, and so no oxide or nitride.", "definitions": "Strain and stress are positive in tension. The conventional cell's a lies along x and its b in the plane of x and y, and tensors are listed as xx, yy, zz, yz, xz and xy. The elastic dipole is minus the formation energy's slope in the strain, with the atoms' chemical potentials fixed. The relaxation volume is that energy's slope in the pressure, where 1 Å³ is 6.24 meV/GPa. It's the crystal's change of volume at a fixed number of sites. An atom's listed neighbours are only its nearest, and may leave out bonds that are over about a tenth longer. A charged defect's values depend on where its electrons go, and have the Fermi level tied to the valence band's top unless they name the conduction band. Where a strain splits either edge, dipoles and slopes take its mean, while the series takes the highest valence state and the lowest conduction one. Under biaxial strain the crystal is a film on the named plane with a free face, and under uniaxial stress a bar along the named direction with free sides, both by linear elasticity. Slopes are for the printed orientation under each equivalent plane or direction. The series takes at each sign the one that lowers the energy most, as if the defect could turn. Each charge is oriented and turned by itself, so the difference of two charges' printed slopes needn't be a level's. The values hold only for the printed form and its copies under the host's symmetry. Any form on an unlike site or along an unlike bond wasn't strained, though it can lie close in energy and have slopes of the other sign.", "notes": ["In this host relaxation volumes, and the slopes that follow from them, can depend on the supercell's size. In r²SCAN a larger supercell changed 5 of 14 tested states' relaxation volumes in this host by 12 to 26%.", "A charged state's volume from the pressure series' energies is rough in this host. A level that involves a strongly relaxed state can depend on the cell. ", "By the search it can also take the charge -2, at which it wasn't strained.", "All the methods share a supercell and k-point that needn't have the host's symmetry. Where an unpaired electron has nearly equal orbitals to choose from, that can pick one or turn the dipole."], "host_crystal": {"space_group": "P3_221", "a_b_c_Å": {"HSE06": [4.982, 4.982, 5.467], "DD-r²SCAN": [4.904, 4.904, 5.392], "r²SCAN": [4.919, 4.919, 5.416]}, "volume_per_atom_Å3": {"HSE06": 13.06, "DD-r²SCAN": 12.48, "r²SCAN": 12.61}, "bulk_modulus_GPa": {"HSE06": 32, "DD-r²SCAN": 36, "r²SCAN": 38}, "elastic_constants_in_HSE06_GPa": {"C11": 87, "C12": -3, "C13": 7, "C14": 20, "C24": -20, "C33": 94, "C44": 55, "C56": 20, "C66": 45}, "band_gap_eV": {"HSE06": 7.7, "DD-r²SCAN": 10.63, "r²SCAN": 6.61}, "gap_under_pressure_meV_per_GPa": {"HSE06": 105.0, "DD-r²SCAN": 129.0, "r²SCAN": 93.1, "G₀W₀": 77.2}, "dipole_to_add_per_unit_charge_for_the_conduction_band_in_HSE06_eV": [3.5, 3.5, 3.0, 0.0, 0.0, 0.0]}, "states": [{"charge": 1, "net_spin_μB": 1, "structure_in_HSE06": {"point_group_within_0.04_Å": "1", "in_words": "One Li lies between the sites, with 3 O at 1.95 to 1.99 Å, 1 N at 2.01 Å and 2 Si at 2.59 to 2.60 Å. One N has 2 Si at 1.73 Å and 1 Li at 2.01 Å, and lies on a site of O, which in the perfect crystal has 2 neighbours at a mean 1.61 Å. The largest moments, in μB, are 0.76 on N.", "nearest_atoms_Å": ["N 0.73 -0.61 -0.37", "Li -0.73 0.49 0.49", "Si 1.87 0.47 0.35", "Si 0.68 -1.88 -1.54", "O -2.22 1.16 -0.65", "O 0.83 1.54 1.04", "O -2.28 -0.30 1.38", "Si -3.32 0.43 0.33"]}, "Bader_charges_and_volumes_in_HSE06": "Li +0.90 e and 3.2 Å³; N -1.65 e and 19.1 Å³; the perfect host's O -1.68 e and 18.2 Å³; the perfect host's Si +3.35 e and 2.7 Å³", "elastic_dipole_eV": {"HSE06": [1.9, 1.5, 1.2, 1.5, -0.4, 0.9], "DD-r²SCAN": [2.0, 1.8, 1.4, 1.5, -0.3, 1.1], "r²SCAN": [2.0, 2.0, 1.6, 1.3, -0.4, 1.0]}, "relaxation_volume_Å3": {"HSE06": 7.8, "DD-r²SCAN": 7.8, "r²SCAN": 8.1}, "relaxation_volume_with_the_Fermi_level_at_the_conduction_band_Å3": {"HSE06": 24.7, "DD-r²SCAN": 28.4, "r²SCAN": 23.0}, "slopes_of_the_formation_energy": {"meV_per_%_of_biaxial_strain": {"(0 0 1)": {"HSE06": -32, "DD-r²SCAN": -35, "r²SCAN": -37}}, "meV_per_%_of_strain_under_uniaxial_stress": {"[1 0 0]": {"HSE06": -12, "DD-r²SCAN": -10, "r²SCAN": -11}, "[1 1 0]": {"HSE06": -26, "DD-r²SCAN": -30, "r²SCAN": -28}, "[0 1 0]": {"HSE06": -8, "DD-r²SCAN": -5, "r²SCAN": -7}}}}, {"charge": 0, "net_spin_μB": 0, "structure_in_HSE06": {"point_group_within_0.1_Å": "1", "in_words": "One N has 2 Si at 1.63 Å and 1 Li at 1.91 Å, and lies on a site of O, which in the perfect crystal has 2 neighbours at a mean 1.61 Å. One Li lies between the sites, with 1 N at 1.91 Å, 3 O at 2.01 to 2.02 Å and 2 Si at 2.52 to 2.62 Å.", "nearest_atoms_Å": ["N 0.09 0.80 0.52", "Li -0.09 -0.80 -0.52", "Si -1.32 1.14 1.27", "Si 1.19 1.37 -0.53", "O 0.03 -2.69 0.15", "O 1.31 0.12 -1.65", "O -1.76 -1.65 -1.26", "Si -1.40 -3.07 -0.54"]}, "Bader_charges_and_volumes_in_HSE06": "N -2.37 e and 21.7 Å³; Li +0.89 e and 3.2 Å³", "elastic_dipole_eV": {"HSE06": [4.1, 1.8, 1.3, 0.5, -1.2, -0.4], "DD-r²SCAN": [4.3, 2.0, 1.5, 0.6, -1.6, -0.5], "r²SCAN": [4.2, 2.1, 1.6, 0.6, -1.7, -0.4]}, "relaxation_volume_Å3": {"HSE06": 12.6, "DD-r²SCAN": 11.9, "r²SCAN": 11.6}, "slopes_of_the_formation_energy": {"meV_per_%_of_biaxial_strain": {"(0 0 1)": {"HSE06": -57, "DD-r²SCAN": -61, "r²SCAN": -60}}, "meV_per_%_of_strain_under_uniaxial_stress": {"[1 0 0]": {"HSE06": -38, "DD-r²SCAN": -37, "r²SCAN": -35}, "[1 1 0]": {"HSE06": -23, "DD-r²SCAN": -21, "r²SCAN": -22}, "[0 1 0]": {"HSE06": -22, "DD-r²SCAN": -20, "r²SCAN": -19}}}}], "levels": [{"transition": "(+1/0)", "above_the_valence_band_eV": {"HSE06": 2.3, "DD-r²SCAN": 4.17, "r²SCAN": 1.52}, "growth_of_its_distance_from_the_valence_band_meV_per_GPa": {"HSE06": 29, "DD-r²SCAN": 26, "r²SCAN": 22}, "growth_of_its_distance_from_the_conduction_band_meV_per_GPa": {"HSE06": 76, "DD-r²SCAN": 103, "r²SCAN": 71}}], "agreement_of_the_methods": "Each of the defect's volumes and slopes has 3 methods. Of the 12 that aren't close to zero, they agree on every sign, and their range is a median 12% of the largest size. They agree on the order of the charges' volumes.", "series_in_HSE06": {"hydrostatic_pressure": {"volume_change_%": [-1.5, 0.0, 1.5], "pressure_GPa": [0.52, 0.0, -0.45], "band_gap_eV": [7.754, 7.702, 7.649], "charge_+1": {"change_in_formation_energy_meV": [24, 0, -18], "the_same_at_the_conduction_band_meV": [76, 0, -71], "mean_distance_from_Li_to_its_3_nearest_O_Å": [1.966, 1.97, 1.974], "mean_distance_from_N_to_its_2_nearest_Si_Å": [1.728, 1.73, 1.73]}, "charge_0": {"change_in_formation_energy_meV": [38, 0, -38], "mean_distance_from_N_to_its_2_nearest_Si_Å": [1.629, 1.63, 1.63], "mean_distance_from_Li_to_its_1_nearest_N_Å": [1.909, 1.91, 1.911]}, "(+1/0)_above_the_valence_band_eV": [2.315, 2.3, 2.281]}, "biaxial_strain_on_(0 0 1)": {"strain_%": [-2.0, -1.0, 0.0, 1.0, 2.0], "stress_GPa": [-1.82, -0.88, 0.0, 0.78, 1.53], "volume_change_per_unit_strain": 1.85, "band_gap_eV": [7.834, 7.768, 7.702, 7.633, 7.55], "rise_of_the_valence_top_beyond_its_mean_slope_meV": [-1, -1, 0, 4, 21], "charge_+1": {"change_in_formation_energy_meV": [68, 33, 0, -26, -35], "the_same_at_the_conduction_band_meV": [200, 99, 0, -95, -187], "mean_distance_from_Li_to_its_3_nearest_O_Å": [1.957, 1.964, 1.97, 1.976, 1.981], "mean_distance_from_N_to_its_2_nearest_Si_Å": [1.726, 1.728, 1.73, 1.731, 1.732]}, "charge_0": {"change_in_formation_energy_meV": [119, 58, 0, -58, -115], "mean_distance_from_N_to_its_2_nearest_Si_Å": [1.629, 1.629, 1.63, 1.63, 1.63], "mean_distance_from_Li_to_its_1_nearest_N_Å": [1.907, 1.908, 1.91, 1.912, 1.914]}, "(+1/0)_above_the_valence_band_eV": [2.35, 2.326, 2.3, 2.269, 2.22]}, "uniaxial_stress_along_[1 0 0]_unless_another_is_named": {"strain_%": [-1.0, 0.0, 1.0], "stress_GPa": [-0.8, 0.0, 0.8], "volume_change_per_unit_strain": 0.89, "band_gap_eV": [7.733, 7.702, 7.657], "rise_of_the_valence_top_beyond_its_mean_slope_meV": [0, 0, 13], "charge_+1": {"direction": ["[0 1 0]", null, "[1 1 0]"], "change_in_formation_energy_meV": [8, 0, -12], "the_same_at_the_conduction_band_meV": [39, 0, -57], "mean_distance_from_Li_to_its_3_nearest_O_Å": [1.969, 1.97, 1.972], "mean_distance_from_N_to_its_2_nearest_Si_Å": [1.729, 1.73, 1.731]}, "charge_0": {"direction": ["[0 1 0]", null, "[1 0 0]"], "change_in_formation_energy_meV": [22, 0, -38], "mean_distance_from_N_to_its_2_nearest_Si_Å": [1.63, 1.63, 1.63], "mean_distance_from_Li_to_its_1_nearest_N_Å": [1.91, 1.91, 1.909]}, "(+1/0)_above_the_valence_band_eV": [2.315, 2.3, 2.274]}}, "run_times": ["HSE06 relaxation and search for lower states of the perfect supercell, in the DFT code (144 atoms): 24 s on one H200.", "HSE06 relaxation and search for lower states, in the DFT code, 2 runs (145 atoms): 27 to 32 s each on one H100.", "HSE06 relaxations and searches for lower states under strain of the perfect supercell, in the DFT code, 2 runs (144 atoms): 36 to 37 s each on one H100.", "HSE06 relaxations and searches for lower states under strain of the perfect supercell, in the DFT code, 3 runs (144 atoms): 38 to 68 s each on one H200.", "HSE06 relaxations and searches for lower states under strain, in the DFT code, 2 runs (145 atoms): 145 to 162 s each on one H100.", "DD-r²SCAN relaxation and search for lower states of the perfect supercell, in the DFT code (144 atoms): 47 s on one H200.", "DD-r²SCAN relaxation and search for lower states, in the DFT code, 2 runs (145 atoms): 36 to 44 s each on one H100.", "r²SCAN relaxation and search for lower states of the perfect supercell, in the DFT code (144 atoms): 97 s on 8 vCPUs (AMD EPYC).", "r²SCAN relaxation and search for lower states, in the DFT code, 2 runs (145 atoms): 106 to 177 s each on 8 vCPUs (AMD EPYC 9755)."]}